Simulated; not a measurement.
{"formula": "Ba2RhTaO6", "space_group": "P6_3/mmc", "property": "elastic stiffness", "method": {"name": "r²SCAN, from the stresses under strains of about 1% with the atoms relaxed, at 0 K", "program": "dft", "known_error": "In our tests of r²SCAN on semiconductors and insulators without moments, the bulk modulus was typically 6% from the measured one (167 crystals), and the shear modulus 4%, mostly too high (57)."}, "notes": ["The constants are the independent ones, in Voigt's notation, with x along a and y in the plane of a and b.", "The first three moduli are a polycrystal's, as Hill's means of Reuss's and Voigt's bounds, and they give the sound speeds and the Debye temperature. The hydrostatic bulk modulus is a single crystal's, in the limit of zero pressure. The minimum conductivity is Cahill's estimate of what vibrations alone would carry in the same solid fully disordered, at high temperature, and isn't the crystal's.", "An elastically stable crystal can still have unstable vibrations.", "The values leave out spin–orbit coupling.", "The remaining notes are on the crystal's structure and ground state.", "In our tests on compounds of Rh, Ir, Pd, Pt or Au with oxygen or a halogen, the gap in r²SCAN was typically 30 to 50% narrower than HSE06's, which may itself be too wide."], "structure": {"cell": {"a": 5.759, "c": 19.156}, "sites": [["Ba", "2a", 0, 0, 0], ["Ba", "2c", "1/3", "2/3", 0.25], ["Ba", "4f", "1/3", "2/3", 0.6399], ["Rh", "4e", 0, 0, 0.1795], ["Ta", "4f", "1/3", "2/3", 0.0627], ["O", "6g", 0.5, 0, 0], ["O", "6h", 0.8487, 0.6974, 0.25], ["O", "12k", 0.1716, 0.3432, 0.1186]], "relaxed_in": "r²SCAN", "starting_structure": "a guess, made by putting other elements into another crystal's structure, and relaxing or resizing it with learned potentials"}, "values": {"bulk_modulus_GPa": 156, "shear_modulus_GPa": 80.5, "young_modulus_GPa": 206, "poisson_ratio": 0.28, "elastically_stable": true, "elastic_constants_GPa": {"C11": 264, "C12": 93.4, "C13": 105, "C33": 267, "C44": 77.1}, "density_g_per_cm3": 7.9, "hydrostatic_bulk_modulus_GPa": 156, "bulk_modulus_bounds_GPa": [156, 156], "shear_modulus_bounds_GPa": [80.4, 80.6], "universal_anisotropy_index": 0.01, "bulk_over_shear_modulus": 1.93, "young_moduli_along_x_y_z_GPa": [210, 210, 205], "linear_compressibilities_along_x_y_z_per_TPa": [2.21, 2.21, 2.0], "longitudinal_sound_speed_km_per_s": 5.77, "transverse_sound_speed_km_per_s": 3.19, "mean_sound_speed_km_per_s": 3.56, "debye_temperature_K": 442, "minimum_lattice_thermal_conductivity_W_per_m_K": 1.2}, "ground_state": {"method": "r²SCAN", "program": "dft", "energy_above_hull_meV_per_atom": 0, "magnetic_order": "none"}, "run_times": {"this_property": ["r²SCAN relaxation in a fixed cell for the elastic constants, 5 runs (40 atoms, 50 k-points): from 17 s (2 steps) to 2.0 min (5 steps) on 16 vCPUs (Intel Xeon), summing to 5.1 min."]}}